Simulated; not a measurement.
{"material": "Fm-3m NbN(100) on Pnma GdScO₃(100)", "family": "metals on semiconductors and insulators", "design": {"substrate": "GdScO3", "film": "NbN", "fit": 1}, "method": "One abrupt interface between two stoichiometric slabs in vacuum, at 0 K, with the film strained to the substrate. Indices are on the axes of each space group's standard setting. Each crystal was relaxed beforehand in r²SCAN+rVV10 in VASP. The learned potential PET-MAD ranked its faces and endings, and with D3 chose the arrangement, and but for magnetic metals and some other magnets set the film's thinning and inner displacements and each slab's far face, which DFT holds as they are. r²SCAN+rVV10 in our DFT code (PAW, 480 eV, dipole correction) relaxed up to 6 Å on each side of the interface, and the same atoms of each slab alone, for up to three pairs of endings. The values are those of the pair with the highest work of separation less the cost of its two cuts, which is the potential's less what the bare slabs gain in DFT. Band edges are those of the unstrained bulk crystals in HSE06, plus any spin–orbit shift from r²SCAN in VASP, lined up by the atoms' potentials in each slab's middle, and followed to the interface along any field there.", "check_against_measurements": {"summary": "The barriers were compared with published measurements on 249 pairs, whatever face was measured and with a pair's two barriers related by its measured gap, and were 0.45 eV off for electrons and 0.53 for holes (root mean square), with the largest misses on wide gaps. Their differences between two substrates under one metal beat predicting none, though for electrons only narrowly without the gaps of over 5 eV, but those between two metals on one substrate didn't: they were 0.44 eV off against 0.38, though 70% of those measured at 0.2 eV or more had the right sign. The works were compared with those of 62 pairs, mostly from liquid drops on ceramics or glass and then raised by 28% (the median by which the solid metals' calculated surface energies exceed their liquids' measured surface tensions), and were 0.76 J/m² too high on average, most of all on nitrides, SiC and diamond, and their differences were worse than predicting none (1.04 against 0.54 J/m²). The dipole is unchecked. Where two metals' barriers were calculated to differ by 0.65 eV or more, the measured difference was typically a third of that, so a ranking of metals is the calculation's, and may not hold in real contacts. The 25 electron barriers that were calculated at 0.6 eV or less, with 1.5 eV or more for holes, were 0.5 eV too low on average. About a fifth of the library was added after this comparison: most of its magnets, ordered alloys and semimetals, every crystal of over 24 atoms, and those with Pr, Nd or a noble gas. Eleven electron barriers with those metals, seven of them Cr's, were then 0.77 eV off, or 0.43 without Cr on BN, which was 2.2 eV too low. Three more were stopped unfinished.", "properties": {"electron barrier": {"bar": "missed, with an error in a change of substrate of 0.63 eV, against a bar of 0.40 and 1.31 for predicting no change", "least_change_taken_as_resolved": "0.65 eV"}, "hole barrier": {"bar": "missed, with an error in a change of substrate of 0.80 eV, against a bar of 0.40 and 1.71 for predicting no change", "least_change_taken_as_resolved": "0.8 eV"}}, "failed": {"a barrier's change between two metals on one substrate": "an error of 0.44 eV, against a bar of 0.40 and 0.38 for predicting no change", "work of separation": "an error in a change of 1.04 J/m², against a bar of 0.45 and 0.54 for predicting no change"}}, "known_limit": "Against measurements of liquid metals on crystals with a gap, this method's works of separation did worse than predicting no change. They are those of ideal, clean faces, and can be many times the measured ones, above all on diamond, SiC and nitrides. Where our DFT code holds a lanthanide's 4f shell in the core, it uses pslibrary's PAW files with an added f projector. That projector was set by agreement with VASP, so a repeat in VASP isn't wholly independent.", "warnings": ["The 4f electrons of Gd are held in the core, as for a trivalent atom, by pslibrary's PAW files with an added f projector that was set by agreement with VASP.", "Nothing tests how far the two crystals would react in time, or whether this interface could be grown. Other faces, endings or oxygen contents can give very different values."], "caution": "Some of these results are doubtful; see the notes after them.", "substrate": {"formula": "GdScO3", "space_group": "Pnma", "lattice_lengths_A": [5.74, 7.91, 5.451], "face": "(100)", "cells_in_the_ending": 1, "outer_planes_before_relaxing": "O₂, GdO at 0.8 Å, Sc₂O at 1.2 Å, Gd at 1.5 Å", "on_the_relaxed_bare_face": "each element's outermost atom lies at a depth of 0.0 Å for O, 0.7 Å for Gd and 0.9 Å for Sc", "hse06_gap_eV": 6.28, "r2scan_rvv10_gap_without_spin_orbit_coupling_eV": 5.03, "spin_orbit_coupling_included": true, "bare_ionisation_energy_eV": 7.05, "bare_electron_affinity_eV": 0.76}, "film": {"formula": "NbN", "space_group": "Fm-3m", "lattice_lengths_A": [4.404, 4.404, 4.404], "face": "(100)", "cells_in_the_ending": 1, "outer_planes_before_relaxing": "NbN, NbN at 2.2 Å", "on_the_relaxed_bare_face": "each element's outermost atom lies at a depth of 0.0 Å for N and 0.4 Å for Nb", "note": "The lattice lengths are the unstrained crystal's, and the bare levels the strained film's.", "bare_work_function_eV": 3.12}, "fit": "9 cells of NbN(100) on 2 of GdScO₃(100), with [02-1] along [01-1], in 86.2 Å² and 248 atoms; the film is strained by +3.0% and −4.1% in the plane and +0.5% along its normal", "values": {"electron_barrier_eV": 2.21, "hole_barrier_eV": 4.08, "work_of_separation_J_per_m2": 2.11, "shortest_distance_across_A": 2.06, "interface_dipole_eV": 0.15}, "standard_errors": {}, "definitions": {"electron_barrier_eV": "The substrate's conduction edge less the Fermi level.", "hole_barrier_eV": "The Fermi level less the substrate's valence edge.", "work_of_separation_J_per_m2": "The energy to part the interface into two relaxed slabs, with the film still strained.", "shortest_distance_across_A": "The shortest distance between an atom of the substrate and one of the film.", "interface_dipole_eV": "How far joining raises the film's levels against the substrate's, from where a common vacuum level puts them."}, "search": ["the learned potential PET-MAD, with D3's dispersion, relaxed 32 placings, and has a work of separation of 2.10 J/m² for this one", "GdScO₃ ends, before relaxing and in one cell of its face, in O₂, GdO at 0.8 Å, Sc₂O at 1.2 Å, Gd at 1.5 Å", "NbN ends, before relaxing and in one cell of its face, in NbN, NbN at 2.2 Å", "the potential has no spin, and was given Y in place of Gd"], "other_endings": [], "bonding": "shortest distance across 2.06 Å (Nb–O, the film's atom first); contacts within 1.17 times their covalent radii and 0.7 Å of both atoms' shortest: Nb–O 8.1 per nm² at 2.06–2.29 Å, N–Sc 3.5 per nm² at 2.26–2.45 Å, N–Gd 4.6 per nm² at 2.48–3.06 Å, Nb–Gd 1.2 per nm² at 3.12 Å, Nb–Sc 1.2 per nm² at 3.30 Å", "structure": {"cell_A": [[5.451, 7.91, 0.0], [-5.451, 7.91, 0.0], [0.0, 0.0, 44.8]], "symbols": "O O Gd O Sc Sc O Gd O O O O Gd O Sc Sc O Gd O O O O Gd O Sc Sc O Gd O O O O Gd O Sc Sc O Gd O O O O Gd O Sc Sc O Gd O O O O Gd O Sc Sc O Gd O O O O Gd O Sc Sc O Gd O O O O Gd O Sc Sc O Gd O O O O Gd O Sc Sc O Gd O O O O Gd O Sc Sc O Gd O O O O Gd O Sc Sc O Gd O O O O Gd O Sc Sc O Gd O O O O Gd O Sc Sc O Gd O O O O Gd O Sc Sc O Gd O O Nb N Nb N Nb N Nb N Nb N Nb N Nb N Nb N Nb N Nb N Nb N Nb N Nb N Nb N Nb N Nb N Nb N Nb N Nb N Nb N Nb N Nb N Nb N Nb N Nb N Nb N Nb N Nb N Nb N Nb N Nb N Nb N Nb N Nb N Nb N Nb N Nb N Nb N Nb N Nb N Nb N Nb N Nb N Nb N Nb N Nb N Nb N Nb N Nb N Nb N Nb N Nb N Nb N Nb N", "substrate_atoms": 140, "positions_from_the_learned_potential_A": [[-1.99, 11.73, 6.52], [-1.99, 8.05, 6.52], [2.82, 5.93, 7.2], [0.58, 1.98, 6.96], [5.28, 8.03, 7.37], [-0.18, 3.84, 7.37], [-0.52, 13.84, 7.54], [-2.79, 9.89, 7.51], [1.58, 4.5, 8.46], [1.58, 7.36, 8.46], [-1.03, 11.35, 9.11], [-1.02, 8.42, 9.11], [0.15, 5.93, 9.79], [-3.45, 9.89, 9.79], [-2.76, 7.93, 10.14], [2.69, 3.94, 10.14], [3.4, 5.93, 10.38], [-0.11, 9.89, 10.53], [1.07, 4.5, 11.29], [1.07, 7.37, 11.29], [-1.68, 11.35, 11.88], [-1.68, 8.42, 11.88], [2.63, 5.93, 12.64], [0.68, 1.98, 12.7], [0.0, 0.0, 13.0], [0.0, 3.95, 13.0], [-0.68, 13.84, 13.3], [-2.63, 9.89, 13.35], [1.68, 4.47, 14.11], [1.68, 7.4, 14.11], [-1.04, 11.35, 14.75], [-1.04, 8.42, 14.75], [0.1, 5.93, 15.51], [-3.41, 9.89, 15.57], [-2.73, 7.91, 15.87], [2.73, 3.95, 15.87], [3.41, 5.93, 16.17], [-0.1, 9.89, 16.22], [1.04, 4.47, 16.98], [1.04, 7.4, 16.98], [-1.68, 11.35, 17.62], [-1.68, 8.42, 17.62], [2.63, 5.93, 18.38], [0.68, 1.98, 18.44], [0.0, 0.0, 18.74], [0.0, 3.95, 18.74], [-0.68, 13.84, 19.04], [-2.63, 9.89, 19.1], [1.68, 4.47, 19.85], [1.68, 7.4, 19.85], [-1.11, 11.28, 20.37], [-1.11, 8.42, 20.4], [0.11, 5.97, 21.23], [-3.44, 9.93, 21.34], [-2.73, 7.89, 21.6], [-2.69, 11.89, 21.55], [3.47, 5.96, 21.9], [-0.14, 9.84, 21.78], [1.15, 4.68, 22.88], [0.95, 7.57, 22.63], [-1.37, 11.26, 23.0], [-1.51, 8.57, 23.07], [2.89, 6.13, 24.06], [0.76, 2.16, 24.21], [-5.18, 8.09, 24.58], [-0.11, 4.0, 24.33], [0.05, 13.99, 24.92], [-2.5, 10.03, 24.48], [-2.14, 12.22, 25.13], [1.54, 7.42, 25.11], [-1.99, 3.82, 6.52], [3.46, 8.05, 6.52], [-2.63, 5.93, 7.2], [0.58, 9.89, 6.96], [-0.18, 8.03, 7.37], [-0.18, 11.75, 7.37], [-0.52, 5.93, 7.54], [2.66, 9.89, 7.51], [1.58, 12.41, 8.46], [-3.87, 7.36, 8.46], [-1.03, 3.44, 9.11], [4.43, 8.42, 9.11], [0.15, 13.84, 9.79], [2.0, 9.89, 9.79], [2.69, 7.93, 10.14], [2.69, 11.85, 10.14], [-2.05, 5.93, 10.38], [-0.11, 1.98, 10.53], [1.07, 12.41, 11.29], [-4.38, 7.37, 11.29], [-1.68, 3.44, 11.88], [3.77, 8.42, 11.88], [-2.83, 5.93, 12.64], [0.68, 9.89, 12.7], [0.0, 7.91, 13.0], [0.0, 11.86, 13.0], [-0.68, 5.93, 13.3], [2.83, 9.89, 13.35], [1.68, 12.38, 14.11], [-3.77, 7.4, 14.11], [-1.04, 3.44, 14.75], [4.41, 8.42, 14.75], [0.1, 13.84, 15.51], [2.05, 9.89, 15.57], [2.73, 7.91, 15.87], [2.73, 11.86, 15.87], [-2.05, 5.93, 16.17], [-0.1, 1.98, 16.22], [1.04, 12.38, 16.98], [-4.41, 7.4, 16.98], [-1.68, 3.44, 17.62], [3.77, 8.42, 17.62], [-2.83, 5.93, 18.38], [0.68, 9.89, 18.44], [0.0, 7.91, 18.74], [0.0, 11.86, 18.74], [-0.68, 5.93, 19.04], [2.83, 9.89, 19.1], [1.68, 12.38, 19.85], [-3.77, 7.4, 19.85], [-1.02, 3.43, 20.52], [4.37, 8.44, 20.48], [0.15, 13.86, 21.21], [2.08, 9.89, 21.37], [2.71, 7.9, 21.55], [-2.69, 3.96, 21.6], [-1.99, 5.92, 22.06], [-0.12, 1.88, 21.93], [1.06, 12.42, 22.71], [-4.47, 7.51, 22.65], [-1.58, 3.22, 23.27], [3.84, 8.26, 23.45], [-3.09, 5.78, 24.18], [-0.08, 9.78, 24.94], [-0.34, 7.67, 24.47], [-0.1, 11.91, 24.54], [-0.97, 5.73, 24.9], [2.4, 9.59, 24.57], [1.89, 11.67, 25.1], [-3.05, 7.87, 25.03], [-0.54, 7.32, 38.01], [-2.66, 7.76, 38.28], [-2.67, 7.76, 36.08], [-0.56, 7.32, 35.89], [-0.55, 7.32, 33.72], [-2.67, 7.76, 33.72], [-2.76, 8.1, 31.61], [-0.69, 7.52, 31.43], [-0.72, 7.47, 29.12], [-2.79, 8.07, 29.39], [-2.9, 7.92, 27.13], [-0.7, 7.65, 26.91], [1.88, 9.08, 38.01], [-0.24, 9.52, 38.28], [-0.25, 9.52, 36.08], [1.87, 9.08, 35.89], [1.87, 9.07, 33.72], [-0.25, 9.51, 33.72], [-0.44, 9.7, 31.61], [1.73, 9.38, 31.47], [1.78, 9.43, 29.19], [-0.36, 9.65, 29.4], [-0.27, 9.8, 27.14], [1.82, 9.3, 27.02], [-1.15, 2.92, 38.01], [2.18, 11.27, 38.28], [2.17, 11.27, 36.08], [-1.16, 2.93, 35.89], [-1.16, 2.92, 33.72], [2.17, 11.27, 33.72], [2.08, 11.62, 31.62], [-1.29, 3.19, 31.42], [-1.32, 3.12, 29.13], [2.04, 11.61, 29.42], [2.06, 11.54, 27.17], [-1.26, 3.2, 26.83], [1.27, 4.68, 38.01], [-0.85, 5.12, 38.28], [-0.86, 5.12, 36.08], [1.26, 4.68, 35.89], [1.26, 4.68, 33.72], [-0.86, 5.12, 33.72], [-1.02, 5.35, 31.61], [1.12, 4.93, 31.44], [1.15, 4.95, 29.12], [-0.97, 5.29, 29.37], [-0.94, 5.47, 27.11], [1.11, 4.85, 26.84], [3.7, 6.44, 38.01], [1.58, 6.88, 38.28], [1.57, 6.88, 36.08], [3.68, 6.44, 35.89], [3.69, 6.44, 33.72], [1.57, 6.88, 33.72], [1.43, 7.17, 31.61], [3.53, 6.76, 31.47], [3.55, 6.62, 29.19], [1.43, 7.17, 29.39], [1.43, 7.05, 27.16], [3.53, 6.71, 26.99], [-4.78, 8.2, 38.01], [4.0, 8.64, 38.28], [3.99, 8.64, 36.08], [-4.8, 8.2, 35.89], [-4.79, 8.2, 33.72], [3.99, 8.64, 33.72], [3.88, 8.94, 31.62], [-4.92, 8.39, 31.43], [-4.92, 8.33, 29.13], [3.87, 8.83, 29.41], [3.9, 8.93, 27.25], [-4.99, 8.45, 26.88], [-2.36, 9.95, 38.01], [0.97, 2.48, 38.28], [0.96, 2.49, 36.08], [-2.37, 9.96, 35.89], [-2.37, 9.95, 33.72], [0.96, 2.48, 33.72], [0.8, 2.7, 31.61], [-2.52, 10.29, 31.46], [-2.42, 10.24, 29.15], [0.85, 2.69, 29.36], [0.79, 2.7, 27.24], [-2.51, 10.14, 26.94], [0.06, 11.71, 38.01], [-2.06, 12.15, 38.28], [-2.07, 12.15, 36.08], [0.05, 11.71, 35.89], [0.05, 11.71, 33.72], [-2.07, 12.15, 33.72], [-2.17, 12.48, 31.62], [-0.07, 11.89, 31.46], [-0.1, 11.83, 29.18], [-2.2, 12.4, 29.43], [-2.26, 12.38, 27.18], [-0.1, 11.99, 27.0], [-2.97, 5.56, 38.01], [0.37, 13.91, 38.28], [0.35, 13.91, 36.08], [-2.98, 5.56, 35.89], [-2.98, 5.56, 33.72], [0.35, 13.91, 33.72], [0.17, 14.1, 31.61], [-3.13, 5.9, 31.47], [-3.05, 5.88, 29.17], [0.24, 14.05, 29.39], [0.15, 14.15, 27.15], [-3.12, 5.77, 26.98]], "relaxed_positions_A": [[-1.99, 11.73, 6.52], [-1.99, 8.05, 6.52], [2.82, 5.93, 7.2], [0.58, 1.98, 6.96], [5.28, 8.03, 7.37], [-0.18, 3.84, 7.37], [-0.52, 13.84, 7.54], [-2.79, 9.89, 7.51], [1.58, 4.5, 8.46], [1.58, 7.36, 8.46], [-1.03, 11.35, 9.11], [-1.02, 8.42, 9.11], [0.15, 5.93, 9.79], [-3.45, 9.89, 9.79], [-2.76, 7.93, 10.14], [2.69, 3.94, 10.14], [3.4, 5.93, 10.38], [-0.11, 9.89, 10.53], [1.07, 4.5, 11.29], [1.07, 7.37, 11.29], [-1.68, 11.35, 11.88], [-1.68, 8.42, 11.88], [2.63, 5.93, 12.64], [0.68, 1.98, 12.7], [0.0, 0.0, 13.0], [0.0, 3.95, 13.0], [-0.68, 13.84, 13.3], [-2.63, 9.89, 13.35], [1.68, 4.47, 14.11], [1.68, 7.4, 14.11], [-1.04, 11.35, 14.75], [-1.04, 8.42, 14.75], [0.1, 5.93, 15.51], [-3.41, 9.89, 15.57], [-2.73, 7.91, 15.87], [2.73, 3.95, 15.87], [3.41, 5.93, 16.17], [-0.1, 9.89, 16.22], [1.04, 4.47, 16.98], [1.04, 7.4, 16.98], [-1.68, 11.35, 17.62], [-1.68, 8.42, 17.62], [2.63, 5.93, 18.38], [0.68, 1.98, 18.44], [0.0, 0.0, 18.74], [0.0, 3.95, 18.74], [-0.68, 13.84, 19.04], [-2.63, 9.89, 19.1], [1.68, 4.47, 19.85], [1.68, 7.4, 19.85], [-1.11, 11.3, 20.37], [-1.09, 8.41, 20.4], [0.11, 5.98, 21.28], [-3.42, 9.92, 21.39], [-2.73, 7.9, 21.62], [-2.69, 11.89, 21.58], [3.44, 5.96, 21.89], [-0.11, 9.85, 21.83], [1.14, 4.63, 22.91], [0.99, 7.61, 22.67], [-1.37, 11.3, 23.02], [-1.5, 8.53, 23.1], [2.92, 6.14, 24.12], [0.7, 2.16, 24.31], [-5.23, 8.1, 24.67], [-0.13, 4.01, 24.41], [0.01, 13.98, 24.95], [-2.53, 10.03, 24.49], [-2.14, 12.2, 25.19], [1.53, 7.41, 25.17], [-1.99, 3.82, 6.52], [3.46, 8.05, 6.52], [-2.63, 5.93, 7.2], [0.58, 9.89, 6.96], [-0.18, 8.03, 7.37], [-0.18, 11.75, 7.37], [-0.52, 5.93, 7.54], [2.66, 9.89, 7.51], [1.58, 12.41, 8.46], [-3.87, 7.36, 8.46], [-1.03, 3.44, 9.11], [4.43, 8.42, 9.11], [0.15, 13.84, 9.79], [2.0, 9.89, 9.79], [2.69, 7.93, 10.14], [2.69, 11.85, 10.14], [-2.05, 5.93, 10.38], [-0.11, 1.98, 10.53], [1.07, 12.41, 11.29], [-4.38, 7.37, 11.29], [-1.68, 3.44, 11.88], [3.77, 8.42, 11.88], [-2.83, 5.93, 12.64], [0.68, 9.89, 12.7], [0.0, 7.91, 13.0], [0.0, 11.86, 13.0], [-0.68, 5.93, 13.3], [2.83, 9.89, 13.35], [1.68, 12.38, 14.11], [-3.77, 7.4, 14.11], [-1.04, 3.44, 14.75], [4.41, 8.42, 14.75], [0.1, 13.84, 15.51], [2.05, 9.89, 15.57], [2.73, 7.91, 15.87], [2.73, 11.86, 15.87], [-2.05, 5.93, 16.17], [-0.1, 1.98, 16.22], [1.04, 12.38, 16.98], [-4.41, 7.4, 16.98], [-1.68, 3.44, 17.62], [3.77, 8.42, 17.62], [-2.83, 5.93, 18.38], [0.68, 9.89, 18.44], [0.0, 7.91, 18.74], [0.0, 11.86, 18.74], [-0.68, 5.93, 19.04], [2.83, 9.89, 19.1], [1.68, 12.38, 19.85], [-3.77, 7.4, 19.85], [-1.01, 3.44, 20.5], [4.39, 8.41, 20.46], [0.15, 13.86, 21.24], [2.13, 9.89, 21.37], [2.72, 7.9, 21.57], [-2.68, 3.96, 21.62], [-2.03, 5.92, 22.02], [-0.14, 1.88, 21.99], [1.04, 12.36, 22.71], [-4.44, 7.5, 22.69], [-1.59, 3.29, 23.3], [3.87, 8.28, 23.4], [-3.11, 5.8, 24.19], [-0.13, 9.78, 25.01], [-0.36, 7.69, 24.58], [-0.11, 11.9, 24.6], [-0.98, 5.75, 24.94], [2.41, 9.59, 24.63], [1.86, 11.7, 25.15], [-3.06, 7.87, 25.09], [-0.59, 7.27, 38.03], [-2.71, 7.71, 38.3], [-2.72, 7.71, 36.1], [-0.6, 7.27, 35.9], [-0.6, 7.26, 33.74], [-2.72, 7.7, 33.74], [-2.8, 8.11, 31.66], [-0.71, 7.56, 31.46], [-0.73, 7.4, 29.19], [-2.81, 8.03, 29.41], [-2.93, 7.95, 27.17], [-0.73, 7.67, 26.97], [1.83, 9.02, 38.03], [-0.29, 9.46, 38.3], [-0.3, 9.46, 36.1], [1.82, 9.03, 35.9], [1.82, 9.02, 33.74], [-0.3, 9.46, 33.74], [-0.45, 9.76, 31.61], [1.7, 9.37, 31.51], [1.82, 9.39, 29.29], [-0.34, 9.58, 29.41], [-0.28, 9.82, 27.22], [1.8, 9.31, 27.09], [-1.19, 2.87, 38.03], [2.14, 11.22, 38.3], [2.13, 11.22, 36.1], [-1.21, 2.87, 35.9], [-1.2, 2.87, 33.74], [2.13, 11.22, 33.74], [2.02, 11.62, 31.66], [-1.32, 3.2, 31.45], [-1.36, 3.05, 29.21], [2.02, 11.59, 29.44], [2.06, 11.58, 27.23], [-1.28, 3.2, 26.87], [1.23, 4.63, 38.03], [-0.89, 5.07, 38.3], [-0.9, 5.07, 36.1], [1.22, 4.63, 35.9], [1.22, 4.63, 33.74], [-0.9, 5.07, 33.74], [-1.04, 5.39, 31.63], [1.1, 4.95, 31.46], [1.18, 4.9, 29.2], [-0.94, 5.2, 29.39], [-0.95, 5.46, 27.17], [1.07, 4.83, 26.85], [3.65, 6.39, 38.03], [1.53, 6.83, 38.3], [1.52, 6.83, 36.1], [3.64, 6.39, 35.9], [3.64, 6.39, 33.74], [1.52, 6.83, 33.74], [1.4, 7.18, 31.63], [3.51, 6.76, 31.51], [3.54, 6.57, 29.28], [1.42, 7.15, 29.4], [1.41, 7.0, 27.22], [3.52, 6.63, 27.08], [-4.83, 8.14, 38.03], [3.95, 8.58, 38.3], [3.94, 8.59, 36.1], [-4.84, 8.15, 35.9], [-4.84, 8.14, 33.74], [3.94, 8.58, 33.74], [3.82, 8.96, 31.65], [-4.93, 8.43, 31.48], [-4.93, 8.3, 29.21], [3.86, 8.75, 29.44], [3.91, 8.93, 27.29], [-5.01, 8.4, 26.91], [-2.41, 9.9, 38.03], [0.93, 2.43, 38.3], [0.91, 2.43, 36.1], [-2.42, 9.9, 35.9], [-2.42, 9.9, 33.74], [0.92, 2.43, 33.74], [0.79, 2.76, 31.65], [-2.54, 10.28, 31.47], [-2.43, 10.17, 29.22], [0.83, 2.68, 29.36], [0.8, 2.66, 27.28], [-2.5, 10.09, 26.97], [0.02, 11.66, 38.03], [-2.1, 12.1, 38.3], [-2.11, 12.1, 36.1], [0.01, 11.66, 35.9], [0.01, 11.66, 33.74], [-2.11, 12.1, 33.74], [-2.23, 12.49, 31.66], [-0.1, 11.94, 31.5], [-0.12, 11.77, 29.26], [-2.18, 12.34, 29.46], [-2.3, 12.33, 27.23], [-0.12, 11.98, 27.05], [-3.01, 5.51, 38.03], [0.32, 13.86, 38.3], [0.31, 13.86, 36.1], [-3.02, 5.51, 35.9], [-3.02, 5.51, 33.74], [0.31, 13.86, 33.74], [0.15, 14.15, 31.62], [-3.15, 5.89, 31.49], [-3.01, 5.83, 29.25], [0.25, 14.02, 29.41], [0.16, 14.12, 27.23], [-3.13, 5.81, 27.01]], "largest_force_eV_per_A": 0.137}, "notes_on_the_results": {"warnings": ["The joined cell has rearranged, moving an atom of O in GdScO₃ by 1.7 Å, and another search could end elsewhere.", "Relaxation hadn't settled in the joined cell (0.14 eV/Å)."]}, "run_times": ["structure search with the learned potential PET-MAD and D3 (248 atoms): 676 s on 16 vCPUs (AMD EPYC).", "r²SCAN+rVV10 potentials and edges of a bulk crystal in our DFT code (20 atoms): 10 s on 16 vCPUs (AMD EPYC).", "HSE06 band edges of a bulk crystal in our DFT code (20 atoms): 62 s on 60 vCPUs (AMD EPYC).", "r²SCAN+rVV10 relaxation of a slab in our DFT code, 4 runs (140 to 248 atoms): 475 to 6,234 s each on 16 vCPUs (AMD EPYC).", "r²SCAN+rVV10 single point of a slab in our DFT code (248 atoms): 1,497 s on 60 vCPUs (Intel Xeon).", "r²SCAN+rVV10 single point of a slab in our DFT code (140 atoms): 404 s on 16 vCPUs (AMD EPYC).", "r²SCAN+rVV10 relaxation of a slab in our DFT code (108 atoms): 262 s on 16 vCPUs (AMD EPYC).", "r²SCAN+rVV10 single point of a slab in our DFT code (108 atoms): 80 s on 16 vCPUs (AMD EPYC)."]}